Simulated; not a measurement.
{"series": "On Mo(110) with an adatom, one Mo atom takes one acac after another", "what_changes": "their number", "about": "These values are gathered from the members' own records, and the series may have further members that aren't given here. A pair of members is compared in the methods that have both. The methods disagree on it if two put it in opposite orders, each by more than any stated margin, and it's otherwise too close to tell if one is within that margin. Signs are counted likewise. A percentage is null where the mean size is within the margin. Agreement between methods doesn't show that they're right.", "quantities": [{"quantity": "the energy to take up the last ligand from its acid, in eV", "methods_and_checks": ["A model of a step in thermal atomic layer etching. Materials and reagents are varied systematically, so this pair needn't be a known or workable etch. Each value is the energy of its equation's right side less the left, so a large positive one is a very unfavourable step. What isn't in square brackets is a gas. Each gas is the one written molecule, though some would condense or form dimers, as those of Al and Ga do strongly. Plane-wave PAW DFT, with no zero-point terms. Learned potentials proposed the structures, r²SCAN+rVV10 converged them, and any other method is a single point on those. RPBE has no dispersion term, so can put a state that dispersion binds, as it does a large adsorbed molecule, far too high. This sort of step hasn't been checked against measurements on surfaces."], "members": [{"member": "1", "note": "[surface] + Hacac → [Mo with 1 acac] + 0.5 H₂. A ligand's carbon atoms bond to the terrace. The surface has reduced one acac or more, by their Bader charges. acac is acetylacetonate. By a learned potential, the surface with 1 acac on its Mo atom is metastable by about 1.5 eV.", "r²SCAN+rVV10": -3.06, "rev-vdW-DF2": -2.71, "RPBE": -0.78}, {"member": "2", "note": "[Mo with 1 acac] + Hacac → [Mo with 2 acac] + 0.5 H₂. A ligand's carbon atoms bond to the terrace. The surface has reduced one acac or more, by their Bader charges. acac is acetylacetonate. By a learned potential, the surface with 1 acac on its Mo atom is metastable by about 1.5 eV.", "r²SCAN+rVV10": -4.27, "rev-vdW-DF2": -3.75, "RPBE": -1.6}, {"member": "3", "note": "[Mo with 2 acac] + Hacac → [Mo with 3 acac] + 0.5 H₂. A ligand's carbon atoms bond to the terrace. The surface has reduced one acac or more, by their Bader charges. acac is acetylacetonate. By a learned potential, the surface with 3 acac on its Mo atom is metastable by about 1.8 eV.", "r²SCAN+rVV10": -2.16, "rev-vdW-DF2": -1.89, "RPBE": -0.69}], "agreement": {"margin": 0.03, "all methods but RPBE": {"on_each_member's_sign": {"agree": 3, "disagree": 0}, "on_each_pair's_order": {"agree": 3, "disagree": 0}}, "all methods": {"on_each_member's_sign": {"agree": 3, "disagree": 0}, "on_each_pair's_order": {"agree": 3, "disagree": 0}}, "rev-vdW-DF2 against r²SCAN+rVV10": {"on_each_member's_sign": {"agree": 3, "disagree": 0}, "on_each_pair's_order": {"agree": 3, "disagree": 0}, "mean_difference": 0.38, "mean_absolute_difference_as_percent_of_the_mean_size": 12.0, "mean_absolute_difference_in_changes_between_members_as_percent_of_their_mean_size": 11.8}, "RPBE against r²SCAN+rVV10": {"on_each_member's_sign": {"agree": 3, "disagree": 0}, "on_each_pair's_order": {"agree": 3, "disagree": 0}, "mean_difference": 2.14, "mean_absolute_difference_as_percent_of_the_mean_size": 67.7, "mean_absolute_difference_in_changes_between_members_as_percent_of_their_mean_size": 56.9}}}, {"quantity": "the energy for the atom to leave with its ligands, in eV", "methods_and_checks": ["A model of a step in thermal atomic layer etching. Materials and reagents are varied systematically, so this pair needn't be a known or workable etch. Each value is the energy of its equation's right side less the left, so a large positive one is a very unfavourable step. What isn't in square brackets is a gas. Each gas is the one written molecule, though some would condense or form dimers, as those of Al and Ga do strongly. Plane-wave PAW DFT, with no zero-point terms. Learned potentials proposed the structures, r²SCAN+rVV10 converged them, and any other method is a single point on those. RPBE has no dispersion term, so can put a state that dispersion binds, as it does a large adsorbed molecule, far too high. This sort of step hasn't been checked against measurements on surfaces."], "members": [{"member": "1", "note": "[Mo with 1 acac] → [flat surface] + Mo(acac). A ligand's carbon atoms bond to the terrace. The surface has reduced one acac or more, by their Bader charges. In r²SCAN+rVV10 another spin of Mo(acac) lies within 0.3 eV, which the other methods didn't calculate and may prefer. By a learned potential, the surface with 1 acac on its Mo atom is metastable by about 1.5 eV.", "r²SCAN+rVV10": 6.87, "rev-vdW-DF2": 6.86, "RPBE": 4.39}, {"member": "2", "note": "[Mo with 2 acac] → [flat surface] + Mo(acac)₂. A ligand's carbon atoms bond to the terrace. The surface has reduced one acac or more, by their Bader charges. By a learned potential, the surface with 2 acac on its Mo atom is metastable by about 0.6 eV.", "r²SCAN+rVV10": 7.76, "rev-vdW-DF2": 7.54, "RPBE": 3.22}, {"member": "3", "note": "[Mo with 3 acac] → [flat surface] + Mo(acac)₃. A ligand's carbon atoms bond to the terrace. The surface has reduced one acac or more, by their Bader charges. By a learned potential, the surface with 3 acac on its Mo atom is metastable by about 1.8 eV.", "r²SCAN+rVV10": 7.63, "rev-vdW-DF2": 7.13, "RPBE": 2.25}], "agreement": {"margin": 0.03, "all methods but RPBE": {"on_each_member's_sign": {"agree": 3, "disagree": 0}, "on_each_pair's_order": {"agree": 3, "disagree": 0}}, "all methods": {"on_each_member's_sign": {"agree": 3, "disagree": 0}, "on_each_pair's_order": {"agree": 1, "disagree": 2}}, "rev-vdW-DF2 against r²SCAN+rVV10": {"on_each_member's_sign": {"agree": 3, "disagree": 0}, "on_each_pair's_order": {"agree": 3, "disagree": 0}, "mean_difference": -0.243, "mean_absolute_difference_as_percent_of_the_mean_size": 3.3, "mean_absolute_difference_in_changes_between_members_as_percent_of_their_mean_size": 55.1}, "RPBE against r²SCAN+rVV10": {"on_each_member's_sign": {"agree": 3, "disagree": 0}, "on_each_pair's_order": {"agree": 1, "disagree": 2}, "mean_difference": -4.13, "mean_absolute_difference_as_percent_of_the_mean_size": 55.7, "mean_absolute_difference_in_changes_between_members_as_percent_of_their_mean_size": 325.8}}}, {"quantity": "the energy of the whole removal from this site, in eV", "methods_and_checks": ["A model of a step in thermal atomic layer etching. Materials and reagents are varied systematically, so this pair needn't be a known or workable etch. Each value is the energy of its equation's right side less the left, so a large positive one is a very unfavourable step. What isn't in square brackets is a gas. Each gas is the one written molecule, though some would condense or form dimers, as those of Al and Ga do strongly. Plane-wave PAW DFT, with no zero-point terms. Learned potentials proposed the structures, r²SCAN+rVV10 converged them, and any other method is a single point on those. RPBE has no dispersion term, so can put a state that dispersion binds, as it does a large adsorbed molecule, far too high. This sort of step hasn't been checked against measurements on surfaces."], "members": [{"member": "1", "note": "[surface] + Hacac → [flat surface] + Mo(acac) + 0.5 H₂. In r²SCAN+rVV10 another spin of Mo(acac) lies within 0.3 eV, which the other methods didn't calculate and may prefer.", "r²SCAN+rVV10": 3.81, "rev-vdW-DF2": 4.15, "RPBE": 3.62}, {"member": "2", "note": "[surface] + 2 Hacac → [flat surface] + Mo(acac)₂ + H₂.", "r²SCAN+rVV10": 0.43, "rev-vdW-DF2": 1.09, "RPBE": 0.84}, {"member": "3", "note": "[surface] + 3 Hacac → [flat surface] + Mo(acac)₃ + 1.5 H₂.", "r²SCAN+rVV10": -1.86, "rev-vdW-DF2": -1.22, "RPBE": -0.82}], "agreement": {"margin": 0.03, "all methods but RPBE": {"on_each_member's_sign": {"agree": 3, "disagree": 0}, "on_each_pair's_order": {"agree": 3, "disagree": 0}}, "all methods": {"on_each_member's_sign": {"agree": 3, "disagree": 0}, "on_each_pair's_order": {"agree": 3, "disagree": 0}}, "rev-vdW-DF2 against r²SCAN+rVV10": {"on_each_member's_sign": {"agree": 3, "disagree": 0}, "on_each_pair's_order": {"agree": 3, "disagree": 0}, "mean_difference": 0.547, "mean_absolute_difference_as_percent_of_the_mean_size": 26.9, "mean_absolute_difference_in_changes_between_members_as_percent_of_their_mean_size": 5.6}, "RPBE against r²SCAN+rVV10": {"on_each_member's_sign": {"agree": 3, "disagree": 0}, "on_each_pair's_order": {"agree": 3, "disagree": 0}, "mean_difference": 0.42, "mean_absolute_difference_as_percent_of_the_mean_size": 26.9, "mean_absolute_difference_in_changes_between_members_as_percent_of_their_mean_size": 21.7}}}, {"quantity": "the energy of the whole removal from the bulk crystal, in eV", "methods_and_checks": ["A model of a step in thermal atomic layer etching. Materials and reagents are varied systematically, so this pair needn't be a known or workable etch. Each value is the energy of its equation's right side less the left, so a large positive one is a very unfavourable step. What isn't in square brackets is a gas. Each gas is the one written molecule, though some would condense or form dimers, as those of Al and Ga do strongly. Plane-wave PAW DFT, with no zero-point terms. Learned potentials proposed the structures, r²SCAN+rVV10 converged them, and any other method is a single point on those. RPBE has no dispersion term, so can put a state that dispersion binds, as it does a large adsorbed molecule, far too high. This sort of step hasn't been checked against measurements on surfaces."], "members": [{"member": "1", "note": "[Mo's share of the crystal] + Hacac → Mo(acac) + 0.5 H₂. In r²SCAN+rVV10 another spin of Mo(acac) lies within 0.3 eV, which the other methods didn't calculate and may prefer.", "r²SCAN+rVV10": 4.74, "rev-vdW-DF2": 5.03, "RPBE": 4.39}, {"member": "2", "note": "[Mo's share of the crystal] + 2 Hacac → Mo(acac)₂ + H₂.", "r²SCAN+rVV10": 1.36, "rev-vdW-DF2": 1.97, "RPBE": 1.61}, {"member": "3", "note": "[Mo's share of the crystal] + 3 Hacac → Mo(acac)₃ + 1.5 H₂.", "r²SCAN+rVV10": -0.93, "rev-vdW-DF2": -0.34, "RPBE": -0.05}], "agreement": {"margin": 0.03, "all methods but RPBE": {"on_each_member's_sign": {"agree": 3, "disagree": 0}, "on_each_pair's_order": {"agree": 3, "disagree": 0}}, "all methods": {"on_each_member's_sign": {"agree": 3, "disagree": 0}, "on_each_pair's_order": {"agree": 3, "disagree": 0}}, "rev-vdW-DF2 against r²SCAN+rVV10": {"on_each_member's_sign": {"agree": 3, "disagree": 0}, "on_each_pair's_order": {"agree": 3, "disagree": 0}, "mean_difference": 0.497, "mean_absolute_difference_as_percent_of_the_mean_size": 21.2, "mean_absolute_difference_in_changes_between_members_as_percent_of_their_mean_size": 5.6}, "RPBE against r²SCAN+rVV10": {"on_each_member's_sign": {"agree": 3, "disagree": 0}, "on_each_pair's_order": {"agree": 3, "disagree": 0}, "mean_difference": 0.26, "mean_absolute_difference_as_percent_of_the_mean_size": 21.1, "mean_absolute_difference_in_changes_between_members_as_percent_of_their_mean_size": 21.7}}}]}